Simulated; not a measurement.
{"material": "Fm-3m K₂O(111) on Pnma InSbS₃(001)", "family": "junctions of semiconductors and insulators", "design": {"substrate": "InSbS3", "film": "K2O", "fit": 1}, "method": "One abrupt interface between two stoichiometric slabs in vacuum, at 0 K, with the film strained to the substrate. Indices are on the axes of each space group's standard setting. Each crystal was relaxed beforehand in r²SCAN+rVV10 in VASP. The learned potential PET-MAD ranked its faces and endings, and with D3 chose the arrangement, and but for magnetic metals and some other magnets set the film's thinning and inner displacements and each slab's far face, which DFT holds as they are. r²SCAN+rVV10 in our DFT code (PAW, 480 eV, dipole correction) relaxed up to 6 Å on each side of the interface, and the same atoms of each slab alone, for up to three pairs of endings. The values are those of the pair with the highest work of separation less the cost of its two cuts, which is the potential's less what the bare slabs gain in DFT. Band edges are those of the unstrained bulk crystals in HSE06, plus any spin–orbit shift from r²SCAN in VASP, lined up by the atoms' potentials in each slab's middle, and followed to the interface along any field there.", "check_against_measurements": {"summary": "The valence offsets were compared with published measurements on 103 pairs, whatever face was measured, and the conduction offsets on 40, many of them derived from measured gaps. They were 0.91 and 0.93 eV off (root mean square). Half of the valence offsets were within 0.38 eV, but 19 missed by over 1 eV, and the worst by 3.9 eV. Sorted afterwards, those with a face that is said to be made neutral by a partly filled plane, or with a warning of a field, did no better than predicting no change, and those with a gap of over 6 eV were about 1.2 eV off. The work and the dipole are unchecked. About a fifth of the library was added after this comparison: most of its magnets, ordered alloys and semimetals, every crystal of over 24 atoms, and those with Pr, Nd or a noble gas.", "properties": {"valence offset": {"bar": "missed, with a mean error in a change of 0.92 eV, against a bar of 0.35 and 1.76 for predicting no change", "least_change_taken_as_resolved": "0.95 eV"}, "conduction offset": {"bar": "missed, with a mean error in a change of 0.70 eV, against a bar of 0.35 and 1.42 for predicting no change", "least_change_taken_as_resolved": "0.95 eV"}}}, "known_limit": "Our DFT code often warns that a k-mesh, which is shifted off Γ, lacks the crystal's symmetry. For 107 bulk crystals with that warning, the HSE06 gaps were within 0.1 eV of VASP's. Its effect on the slabs is untested.", "warnings": ["Nothing tests how far the two crystals would react in time, or whether this interface could be grown. Other faces, endings or oxygen contents can give very different values."], "caution": "Some of these results are doubtful; see the notes after them.", "substrate": {"formula": "InSbS3", "space_group": "Pnma", "lattice_lengths_A": [9.315, 3.827, 13.332], "face": "(001)", "cells_in_the_ending": 1, "outer_planes_before_relaxing": "S, Sb at 0.8 Å, S at 1.2 Å, In at 2.2 Å", "on_the_relaxed_bare_face": "each element's outermost atom lies at a depth of 0.0 Å for S, 0.9 Å for Sb and 2.0 Å for In", "hse06_gap_eV": 2.15, "r2scan_rvv10_gap_without_spin_orbit_coupling_eV": 1.7, "spin_orbit_coupling_included": true, "bare_ionisation_energy_eV": 6.54, "bare_electron_affinity_eV": 4.39}, "film": {"formula": "K2O", "space_group": "Fm-3m", "lattice_lengths_A": [6.331, 6.331, 6.331], "face": "(111)", "cells_in_the_ending": 1, "outer_planes_before_relaxing": "K, O at 0.9 Å, K at 1.8 Å", "on_the_relaxed_bare_face": "each element's outermost atom lies at a depth of 0.0 Å for K and 1.0 Å for O", "note": "The lattice lengths are the unstrained crystal's, and the bare levels the strained film's.", "hse06_gap_eV": 3.22, "r2scan_rvv10_gap_without_spin_orbit_coupling_eV": 2.21, "spin_orbit_coupling_included": false, "bare_ionisation_energy_eV": 2.83, "bare_electron_affinity_eV": -0.38}, "fit": "4 cells of K₂O(111) on 2 of InSbS₃(001), with [1-21] along [010], in 71.3 Å² and 120 atoms; the film is strained by +4.0% and −1.3% in the plane and −1.2% along its normal", "values": {"valence_offset_eV": 1.61, "conduction_offset_eV": 2.67, "work_of_separation_J_per_m2": 0.31, "shortest_distance_across_A": 3.2, "interface_dipole_eV": -2.1, "alignment": "staggered (type II), with the lower conduction edge in InSbS₃ and the higher valence edge in K₂O"}, "standard_errors": {"valence_offset_eV": 0.2, "conduction_offset_eV": 0.2, "interface_dipole_eV": 0.2}, "definitions": {"valence_offset_eV": "The film's valence edge less the substrate's.", "conduction_offset_eV": "The film's conduction edge less the substrate's.", "work_of_separation_J_per_m2": "The energy to part the interface into two relaxed slabs, with the film still strained.", "shortest_distance_across_A": "The shortest distance between an atom of the substrate and one of the film.", "interface_dipole_eV": "How far joining raises the film's levels against the substrate's, from where a common vacuum level puts them.", "standard_errors": "Rough allowances for tied endings, a field in a slab, charge in r²SCAN's bands or a semimetal's gap on the k-mesh. They aren't statistical, and leave out the method's own error."}, "search": ["the learned potential PET-MAD, with D3's dispersion, relaxed 32 placings, and has a work of separation of 0.58 J/m² for this one", "InSbS₃ ends, before relaxing and in one cell of its face, in S, Sb at 0.8 Å, S at 1.2 Å, In at 2.2 Å", "K₂O ends, before relaxing and in one cell of its face, in K, O at 0.9 Å, K at 1.8 Å"], "other_endings": [], "bonding": "shortest distance across 3.20 Å (K–S, the film's atom first); contacts within 1.17 times their covalent radii and 0.7 Å of both atoms' shortest: K–S 8.4 per nm² at 3.20–3.52 Å, K–Sb 2.8 per nm² at 3.61–3.80 Å", "structure": {"cell_A": [[7.654, 0.0, 0.0], [0.0, 9.315, 0.0], [0.0, 0.0, 51.2]], "symbols": "S Sb S In S S In S Sb S S Sb S In S S In S Sb S S Sb S In S S In S Sb S S Sb S In S S In S Sb S S Sb S In S S In S Sb S S Sb S In S S In S Sb S K O K K O K K O K K O K K O K K O K K O K K O K K O K K O K K O K K O K K O K K O K K O K K O K K O K K O K K O K K O K", "substrate_atoms": 60, "positions_from_the_learned_potential_A": [[2.87, 7.65, 6.83], [0.96, 9.11, 7.76], [0.96, 4.52, 7.95], [2.87, 5.96, 8.84], [2.87, 1.45, 9.4], [0.96, 7.77, 9.82], [0.96, 3.29, 10.18], [2.88, 4.71, 11.12], [2.87, 0.22, 11.58], [0.96, 1.77, 12.32], [0.96, 6.43, 13.48], [2.87, 4.9, 14.26], [2.87, 0.03, 14.68], [0.96, 7.91, 15.63], [0.96, 3.18, 16.01], [2.87, 6.14, 16.46], [2.87, 1.4, 16.83], [0.96, 9.28, 17.79], [0.96, 4.42, 18.21], [2.87, 2.89, 18.99], [2.87, 7.54, 20.15], [0.96, 9.12, 20.72], [0.96, 4.66, 21.44], [2.87, 6.07, 22.34], [2.87, 1.64, 22.64], [0.95, 7.96, 23.04], [0.96, 3.38, 23.66], [2.88, 4.85, 24.6], [2.84, 0.25, 24.64], [0.96, 1.69, 25.62], [6.7, 7.65, 6.83], [4.79, 9.11, 7.76], [4.79, 4.52, 7.95], [6.7, 5.96, 8.84], [6.7, 1.45, 9.4], [4.79, 7.77, 9.82], [4.79, 3.29, 10.18], [6.7, 4.71, 11.12], [6.7, 0.22, 11.58], [4.78, 1.77, 12.32], [4.78, 6.43, 13.48], [6.7, 4.9, 14.26], [6.7, 0.03, 14.68], [4.78, 7.91, 15.63], [4.78, 3.18, 16.01], [6.7, 6.14, 16.46], [6.7, 1.4, 16.83], [4.78, 9.28, 17.79], [4.78, 4.42, 18.21], [6.7, 2.89, 18.99], [6.7, 7.54, 20.15], [4.79, 9.14, 20.72], [4.78, 4.67, 21.43], [6.7, 6.09, 22.34], [6.68, 1.64, 22.59], [4.8, 7.97, 23.05], [4.78, 3.36, 23.64], [6.69, 4.83, 24.58], [6.68, 0.14, 24.51], [4.78, 1.61, 25.63], [6.62, 5.29, 44.37], [0.28, 2.96, 43.34], [5.37, 2.97, 42.45], [0.33, 2.97, 40.64], [5.44, 2.97, 39.75], [6.73, 5.3, 38.86], [5.46, 2.97, 37.05], [6.74, 5.3, 36.15], [0.35, 2.97, 35.25], [6.74, 5.3, 33.44], [0.38, 2.96, 32.61], [5.5, 2.95, 31.65], [0.56, 2.92, 29.75], [5.59, 3.11, 29.07], [6.9, 5.17, 27.76], [6.62, 0.64, 44.37], [0.28, 7.62, 43.34], [5.37, 7.62, 42.45], [0.33, 7.63, 40.64], [5.44, 7.63, 39.75], [6.73, 0.64, 38.86], [5.46, 7.63, 37.05], [6.74, 0.64, 36.15], [0.35, 7.63, 35.25], [6.74, 0.64, 33.44], [0.34, 7.61, 32.62], [5.44, 7.73, 31.63], [0.39, 7.51, 29.82], [5.45, 7.69, 29.01], [6.82, 0.62, 28.09], [2.79, 7.62, 44.37], [4.11, 5.29, 43.34], [1.55, 5.3, 42.45], [4.16, 5.3, 40.64], [1.62, 5.3, 39.75], [2.9, 7.63, 38.86], [1.64, 5.3, 37.05], [2.91, 7.63, 36.15], [4.18, 5.3, 35.25], [2.91, 7.63, 33.44], [4.18, 5.32, 32.62], [1.66, 5.27, 31.64], [4.36, 5.36, 29.88], [1.76, 5.26, 29.0], [2.99, 7.5, 27.86], [2.79, 2.96, 44.37], [4.11, 0.63, 43.34], [1.55, 0.64, 42.45], [4.16, 0.64, 40.64], [1.62, 0.64, 39.75], [2.9, 2.97, 38.86], [1.64, 0.64, 37.05], [2.91, 2.97, 36.15], [4.18, 0.64, 35.25], [2.91, 2.97, 33.44], [4.19, 0.65, 32.62], [1.64, 0.58, 31.69], [4.13, 0.75, 29.62], [1.61, 0.41, 29.13], [3.13, 3.45, 27.63]], "relaxed_positions_A": [[2.87, 7.65, 6.83], [0.96, 9.11, 7.76], [0.96, 4.52, 7.95], [2.87, 5.96, 8.84], [2.87, 1.45, 9.4], [0.96, 7.77, 9.82], [0.96, 3.29, 10.18], [2.88, 4.71, 11.12], [2.87, 0.22, 11.58], [0.96, 1.77, 12.32], [0.96, 6.43, 13.48], [2.87, 4.9, 14.26], [2.87, 0.03, 14.68], [0.96, 7.91, 15.63], [0.96, 3.18, 16.01], [2.87, 6.14, 16.46], [2.87, 1.4, 16.83], [0.96, 9.28, 17.79], [0.96, 4.42, 18.21], [2.87, 2.89, 18.99], [2.87, 7.54, 20.15], [0.96, 9.1, 20.82], [0.95, 4.62, 21.4], [2.86, 6.05, 22.31], [2.87, 1.59, 22.65], [0.95, 7.9, 23.08], [0.96, 3.37, 23.64], [2.88, 4.83, 24.57], [2.84, 0.26, 24.74], [0.95, 1.72, 25.63], [6.7, 7.65, 6.83], [4.79, 9.11, 7.76], [4.79, 4.52, 7.95], [6.7, 5.96, 8.84], [6.7, 1.45, 9.4], [4.79, 7.77, 9.82], [4.79, 3.29, 10.18], [6.7, 4.71, 11.12], [6.7, 0.22, 11.58], [4.78, 1.77, 12.32], [4.78, 6.43, 13.48], [6.7, 4.9, 14.26], [6.7, 0.03, 14.68], [4.78, 7.91, 15.63], [4.78, 3.18, 16.01], [6.7, 6.14, 16.46], [6.7, 1.4, 16.83], [4.78, 9.28, 17.79], [4.78, 4.42, 18.21], [6.7, 2.89, 18.99], [6.7, 7.54, 20.15], [4.79, 9.12, 20.84], [4.78, 4.64, 21.39], [6.69, 6.06, 22.31], [6.68, 1.59, 22.59], [4.8, 7.91, 23.1], [4.77, 3.34, 23.62], [6.68, 4.81, 24.54], [6.67, 0.13, 24.56], [4.8, 1.64, 25.64], [6.62, 5.29, 44.38], [0.28, 2.96, 43.35], [5.38, 2.97, 42.46], [0.34, 2.97, 40.65], [5.45, 2.97, 39.76], [6.73, 5.3, 38.87], [5.47, 2.97, 37.06], [6.74, 5.3, 36.16], [0.35, 2.97, 35.26], [6.74, 5.3, 33.45], [0.39, 2.95, 32.56], [5.5, 2.95, 31.66], [0.52, 2.95, 29.79], [5.56, 3.08, 29.05], [6.9, 5.21, 27.81], [6.62, 0.64, 44.38], [0.28, 7.62, 43.35], [5.38, 7.62, 42.46], [0.34, 7.62, 40.65], [5.45, 7.62, 39.76], [6.73, 0.64, 38.87], [5.47, 7.63, 37.06], [6.74, 0.64, 36.16], [0.35, 7.63, 35.26], [6.74, 0.64, 33.45], [0.35, 7.61, 32.59], [5.46, 7.71, 31.65], [0.4, 7.52, 29.82], [5.48, 7.66, 29.0], [6.81, 0.64, 28.14], [2.8, 7.62, 44.38], [4.11, 5.29, 43.35], [1.55, 5.29, 42.46], [4.16, 5.3, 40.65], [1.62, 5.3, 39.76], [2.91, 7.63, 38.87], [1.64, 5.3, 37.06], [2.91, 7.63, 36.16], [4.18, 5.3, 35.26], [2.92, 7.63, 33.45], [4.2, 5.32, 32.6], [1.66, 5.28, 31.67], [4.34, 5.35, 29.91], [1.75, 5.28, 29.02], [3.01, 7.5, 27.92], [2.8, 2.96, 44.38], [4.11, 0.63, 43.35], [1.55, 0.64, 42.46], [4.16, 0.64, 40.65], [1.62, 0.64, 39.76], [2.91, 2.97, 38.87], [1.64, 0.64, 37.06], [2.91, 2.97, 36.16], [4.18, 0.64, 35.26], [2.92, 2.97, 33.45], [4.2, 0.66, 32.56], [1.64, 0.59, 31.68], [4.15, 0.72, 29.7], [1.63, 0.47, 29.06], [3.13, 3.37, 27.76]], "largest_force_eV_per_A": 0.034}, "notes_on_the_results": {"warnings": ["In r²SCAN's narrower gaps the two crystals' bands overlap, so charge that passes between them may make the offsets too small."]}, "run_times": ["structure search with the learned potential PET-MAD and D3 (120 atoms): 120 s on 16 vCPUs (AMD EPYC).", "r²SCAN+rVV10 potentials and edges of a bulk crystal in our DFT code, 2 runs (3 to 20 atoms): 7 to 8 s each on 16 vCPUs (AMD EPYC, Intel Xeon).", "HSE06 band edges of a bulk crystal in our DFT code, 2 runs (3 to 20 atoms): 5 to 15 s each on 16 vCPUs (AMD EPYC).", "r²SCAN+rVV10 relaxation of a slab in our DFT code, 3 runs (60 to 120 atoms): 53 to 552 s each on 16 vCPUs (Intel Xeon).", "r²SCAN+rVV10 single point of a slab in our DFT code, 3 runs (60 to 120 atoms): 54 to 311 s each on 16 vCPUs (Intel Xeon)."]}